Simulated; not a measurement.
{"formula": "Ca4NiCu", "space_group": "C2/c", "property": "Bader charges", "method": {"name": "r²SCAN, with Bader's analysis of the density", "program": "our DFT code", "known_error": "In our tests on over 100 crystals, our DFT code's and VASP's mean charges of an element differed by 0.01 e in the median, and by about 0.3 e at most, in perchlorates, where our DFT code's match a calculation with all the electrons."}, "notes": ["Sites are numbered by element in the order of the structure's list, and are given only where an element's atoms differ by 0.05 e or more.", "A Bader charge is not an oxidation state: in a salt it's usually smaller, and in an alloy it also counts how the atoms share the space.", "Our own script averages the atoms' charges, and gives any maximum of the density on a bond between two like atoms of a non-metal or metalloid to those atoms.", "Electrons between the atoms, as in an electride, count as an atom's unless the density has a maximum there."], "caution": "The crystal's structure or ground state is in some doubt; see the notes after the results.", "structure": {"cell": {"a": 9.266, "b": 13.597, "c": 6.505, "beta": 124.34}, "sites": [["Ca", "8f", 0.1256, 0.1772, 0.0984], ["Ca", "8f", 0.204, 0.4408, 0.2687], ["Ni", "4e", 0, 0.0017, 0.25], ["Cu", "4e", 0, 0.6349, 0.25]], "relaxed_in": "r²SCAN", "starting_structure": "a guess, made by putting other elements into a known structure and scaling its cell"}, "values": {"mean_charges_e": {"Ca": 1.13, "Ni": -2.15, "Cu": -2.38}, "charges_of_unlike_sites_e": {"Ca1": 1.16, "Ca2": 1.1}, "mean_basin_volumes_Å3": {"Ca": 19.6, "Ni": 40.1, "Cu": 50.7}}, "ground_state": {"method": "r²SCAN", "program": "our DFT code", "energy_above_hull_meV_per_atom": 83, "magnetic_order": "antiferromagnetic", "kind_of_order_is_decided_in_this_method": false}, "notes_on_the_results": {"notes": ["The remaining notes are on the crystal's structure and ground state.", "The magnetic order is undecided, since the lowest states are too close to rank with confidence. DFT often gives a metal weak moments that the real one lacks, so this one's may not be real."]}, "run_times": {"this_property": ["Our DFT code, r²SCAN single point with Bader charges (24 atoms, 144 k-points, spin-polarised): 3.7 min on 16 vCPUs (AMD EPYC)."]}}